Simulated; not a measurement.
{"formula": "Sc2AuGa3", "space_group": "Pmm2", "property": "plasma frequency and Fermi velocity", "method": {"name": "r²SCAN", "program": "The DFT code and BoltzTraP2 26.3.1", "known_error": "In our tests on 28 metals, its plasma frequencies missed the measured ones by 13% in the median and were mostly too high, most of all in the magnets Fe and FeSn, at 1.7 and 2.6 times the measured."}, "notes": ["BoltzTraP2 interpolated the bands from 318 irreducible k-points. The sums over the Fermi surface are at 300 K, without spin–orbit coupling. The plasma frequency is Drude's, unscreened. All electrons are taken to have one mean free path λ, which isn't calculated. Correlations that make electrons heavier are left out.", "These are the figures of the magnetic order that is given, and can change much with that order."], "caution": "The crystal's structure or ground state is in some doubt; see the notes after the results.", "values": {"plasma_frequency_eV": 4.38, "rms_fermi_velocity_1e5_m_per_s": 5.09, "resistivity_times_mean_free_path_1e-16_ohm_m2": 14.0, "lowest_plasma_frequency_eV": 3.5, "highest_plasma_frequency_eV": 5.31, "resistivity_times_mean_free_path_along_best_axis_1e-16_ohm_m2": 10.2, "resistivity_times_mean_free_path_along_worst_axis_1e-16_ohm_m2": 22.0, "spin_polarisation_of_current_percent": -3}, "structure": {"cell": {"a": 3.271, "b": 4.373, "c": 7.523}, "sites": [["Sc", "1a", 0, 0, 0], ["Sc", "1b", 0, 0.5, 0.4927], ["Au", "1c", 0.5, 0, 0.6634], ["Ga", "1c", 0.5, 0, 0.3269], ["Ga", "1d", 0.5, 0.5, 0.163], ["Ga", "1d", 0.5, 0.5, 0.8323]], "relaxed_in": "r²SCAN", "starting_structure": "a guess, made by putting other elements into another crystal's structure, and relaxing or resizing it with learned potentials"}, "ground_state": {"method": "r²SCAN", "program": "dft", "energy_above_hull_meV_per_atom": 32, "magnetic_order": "ferromagnetic", "kind_of_order_is_decided_in_this_method": false}, "notes_on_the_results": {"notes": ["The plasma frequency is 5.31 eV along a, 4.13 along b and 3.50 along c, with a root mean square of 4.38.", "The resistivity times λ is 10.2 × 10⁻¹⁶ Ω m² along a, 14.3 along b and 22.0 along c, with a harmonic mean of 14.0.", "The mean plasma frequency is 3.05 eV for the majority spin and 3.14 eV for the minority spin, which add in squares. In these sums the two spins have 0.23 and 0.28 states per eV and atom, with root-mean-square velocities of 5.24 and 4.95 × 10⁵ m/s. With one relaxation time, the current's spin polarisation is 3%, in favour of the minority spin.", "The remaining notes are on the crystal's structure and ground state.", "The crystal lies 32 meV per atom above another structure of this formula, one built by analogy with a form of Lu₂CuGa₃, in space group P3m1.", "DFT often gives a metal weak moments that the real one lacks, so this one's may not be real."]}, "run_times": {"this_property": ["r²SCAN single point with band energies, 3 runs (6 atoms, 840 k-points, spin-polarised): from 20 s (bands at 130 k-points) to 30 s (bands at 320 k-points) on 16 vCPUs (AMD EPYC), summing to 77 s.", "BoltzTraP2, band interpolation and Boltzmann transport, 2 runs (6 atoms, 8 bands): 8 s (130 irreducible k-points) and 9 s (318 irreducible k-points) on 4 vCPUs (AMD EPYC).", "Together these used 22 vCPU-minutes."]}}